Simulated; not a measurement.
{"formula": "Zr4NiGa3", "space_group": "Pmm2", "property": "Bader charges", "method": {"name": "r²SCAN, with Bader's analysis of the density", "program": "our DFT code", "known_error": "In our tests on over 100 crystals, our DFT code's and VASP's mean charges of an element differed by 0.01 e in the median, and by about 0.3 e at most, in perchlorates, where our DFT code's match a calculation with all the electrons."}, "notes": ["Sites are numbered by element in the order of the structure's list, and are given only where an element's atoms differ by 0.05 e or more.", "A Bader charge is not an oxidation state: in a salt it's usually smaller, and in an alloy it also counts how the atoms share the space.", "Our own script averages the atoms' charges, and gives any maximum of the density on a bond between two like atoms of a non-metal or metalloid to those atoms.", "Electrons between the atoms, as in an electride, count as an atom's unless the density has a maximum there."], "values": {"mean_charges_e": {"Zr": 1.39, "Ni": -1.54, "Ga": -1.34}, "charges_of_unlike_sites_e": {"Zr1": 1.41, "Zr2": 1.33, "Zr3": 1.33, "Zr4": 1.48, "Ga1": -1.38, "Ga2": -1.31, "Ga3": -1.33}, "mean_basin_volumes_Å3": {"Zr": 16.1, "Ni": 20.4, "Ga": 21.5}}, "structure": {"cell": {"a": 3.813, "b": 3.839, "c": 10.195}, "sites": [["Zr", "1a", 0, 0, 0], ["Zr", "1b", 0, 0.5, 0.3003], ["Zr", "1c", 0.5, 0, 0.5095], ["Zr", "1d", 0.5, 0.5, 0.7896], ["Ni", "1a", 0, 0, 0.739], ["Ga", "1b", 0, 0.5, 0.5781], ["Ga", "1c", 0.5, 0, 0.2304], ["Ga", "1d", 0.5, 0.5, 0.0722]], "relaxed_in": "r²SCAN", "starting_structure": "a guess, made by putting other elements into a known structure and scaling its cell"}, "ground_state": {"method": "r²SCAN", "program": "our DFT code", "energy_above_hull_meV_per_atom": 61, "magnetic_order": "none"}, "run_times": {"this_property": ["Our DFT code, r²SCAN single point with Bader charges (8 atoms, 616 k-points): 59 s on 4 vCPUs (AMD EPYC)."]}}